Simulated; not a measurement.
{"formula": "V3Mn8In", "space_group": "P3m1", "property": "Bader charges", "method": {"name": "r²SCAN, with Bader's analysis of the density", "program": "our DFT code", "known_error": "In our tests on over 100 crystals, our DFT code's and VASP's mean charges of an element differed by 0.01 e in the median, and by about 0.3 e at most, in perchlorates, where our DFT code's match a calculation with all the electrons."}, "notes": ["Sites are numbered by element in the order of the structure's list, and are given only where an element's atoms differ by 0.05 e or more.", "A range is over the atoms of one site, which the magnetic order or its distortion makes unlike.", "A Bader charge is not an oxidation state: in a salt it's usually smaller, and in an alloy it also counts how the atoms share the space.", "Our own script averages the atoms' charges, and gives any maximum of the density on a bond between two like atoms of a non-metal or metalloid to those atoms.", "Electrons between the atoms, as in an electride, count as an atom's unless the density has a maximum there.", "The remaining notes are on the crystal's structure and ground state.", "r²SCAN can give a metal moments that are too large, or that the real one lacks, and can choose the wrong order.", "r²SCAN's large moments on Mn made several metals' volumes over 5% too large in our tests."], "caution": "The crystal's structure or ground state is in some doubt; see the notes after the results.", "structure": {"cell": {"a": 5.026, "c": 7.946}, "sites": [["V", "1a", 0, 0, 0], ["V", "1a", 0, 0, 0.362], ["V", "1b", "1/3", "2/3", 0.4943], ["Mn", "1c", "2/3", "1/3", 0.4299], ["Mn", "1c", "2/3", "1/3", 0.9325], ["Mn", "3d", 0.4953, 0.5047, 0.1894], ["Mn", "3d", 0.8391, 0.1609, 0.6729], ["In", "1b", "1/3", "2/3", 0.865]], "relaxed_in": "r²SCAN", "starting_structure": "a guess, made by putting other elements into a known structure and scaling its cell"}, "values": {"mean_charges_e": {"V": 0.73, "Mn": -0.26, "In": -0.14}, "charges_of_unlike_sites_e": {"Mn1": -0.37, "Mn2": -0.16, "Mn3": {"from": -0.32, "to": -0.25}, "Mn4": {"from": -0.24, "to": -0.17}}, "mean_basin_volumes_Å3": {"V": 13.1, "Mn": 14.4, "In": 19.4}}, "ground_state": {"method": "r²SCAN", "program": "our DFT code", "energy_above_hull_meV_per_atom": 189, "magnetic_order": "antiferromagnetic"}, "notes_on_the_results": {"notes": ["The remaining notes are on the crystal's structure and ground state.", "In its magnetic order, a distortion strains the crystal by up to 0.7% and shifts atoms by up to 0.08 Å, which is averaged out in the structure that is given."]}, "run_times": {"this_property": ["Our DFT code, r²SCAN single point with Bader charges (24 atoms, 240 k-points, spin-polarised): 4.4 min on 16 vCPUs (AMD EPYC)."]}}